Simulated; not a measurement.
{"formula": "Zr2(AsO4)2(SO4)", "space_group": "Cc", "property": "orbital make-up of the electronic states", "method": {"name": "r²SCAN, with Löwdin's projections of the states", "program": "our DFT code", "known_error": "In our tests on 61 crystals, our DFT code and VASP agreed within 0.05 eV on a centre and 1 point on a share nine times in ten, but another choice of orbitals often changes a share by 10 to 60% of itself, and typically moves a centre by 0.1 eV, or by 0.3 for an early metal's d and 0.7 for a metal's p."}, "notes": ["Our DFT code projects the states on free atoms' orbitals, made orthogonal by Löwdin's method, and our own script averages over energy, so counts and shares are approximate.", "A shell's centre is the mean energy of the middle 80% of its filled states, over all its element's atoms, and its marks are the means around their 10% and 90% points. Its count includes its share of the bonds, so a formally empty shell has one too.", "What a shell has below the lowest energy that is counted, as in the 2s bands of N, O and F, is left out, so its count can be short.", "Energies are from the valence-band top, and states are counted down to −12 eV, or −17 for As 4s. A shell may have gaps between its marks, so its centre is a mean and needn't be a level. Weight in a distant band can pull a mark far out, and the centre too.", "The shares of the highest filled and the lowest empty state are means over any states that are degenerate with them. Those within 0.3 eV can differ, since a flatter band nearby can outweigh that state.", "The rest of the states lies in shells that aren't named, such as most elements' outer s, or in no orbital, as between the atoms. Most metals' empty p shells aren't projected on, so their neighbours' counts and shares take in part of that weight.", "The remaining notes are on the crystal's structure and ground state.", "The gap in r²SCAN is typically 20 to 30% too narrow, by our tests."], "structure": {"cell": {"a": 15.837, "b": 9.092, "c": 9.525, "beta": 124.76}, "sites": [["Zr", "4a", 0, 0.2485, 0], ["Zr", "4a", 0.2227, 0.2493, 0.6481], ["As", "4a", 0.1065, 0.032, 0.8182], ["As", "4a", 0.253, 0.3945, 0.3323], ["S", "4a", 0.4692, 0.1085, 0.8229], ["O", "4a", 0.0233, 0.0709, 0.1476], ["O", "4a", 0.0377, 0.1417, 0.8588], ["O", "4a", 0.0625, 0.3224, 0.4693], ["O", "4a", 0.1433, 0.3247, 0.1662], ["O", "4a", 0.1772, 0.1351, 0.7772], ["O", "4a", 0.1857, 0.0751, 0.486], ["O", "4a", 0.2591, 0.3742, 0.5121], ["O", "4a", 0.2568, 0.4256, 0.8017], ["O", "4a", 0.3484, 0.3028, 0.3446], ["O", "4a", 0.3789, 0.1775, 0.8056], ["O", "4a", 0.4684, 0.0496, 0.3555], ["O", "4a", 0.4634, 0.1274, 0.6647]], "relaxed_in": "r²SCAN", "starting_structure": "a guess, made by putting other elements into another crystal's structure, and relaxing or resizing it with learned potentials"}, "values": {"filled_shells": {"Zr 4d": {"electrons_per_atom": 1.7, "centre_eV": -3.42, "lower_mark_eV": -7.6, "upper_mark_eV": -1.2}, "As 4s": {"electrons_per_atom": 0.5, "centre_eV": -8.18, "lower_mark_eV": -8.5, "upper_mark_eV": -7.6}, "As 4p": {"electrons_per_atom": 1.1, "centre_eV": -4.48, "lower_mark_eV": -5.3, "upper_mark_eV": -2.3}, "S 3p": {"electrons_per_atom": 1.2, "centre_eV": -6.41, "lower_mark_eV": -7.1, "upper_mark_eV": -3.3}, "O 2p": {"electrons_per_atom": 4.9, "centre_eV": -2.3, "lower_mark_eV": -6.2, "upper_mark_eV": -0.4}}, "shares_within_0.3_eV_of_the_valence_band_top_percent": {"O 2p": 98, "Zr 4d": 1, "the rest": 1}, "shares_within_0.3_eV_of_the_conduction_band_bottom_percent": {"Zr 4d": 71, "O 2p": 12, "As 4s": 5, "As 4p": 4, "S 3p": 2, "the rest": 7}, "shares_of_the_highest_filled_state_percent": {"O 2p": 99, "the rest": 1}, "shares_of_the_lowest_empty_state_percent": {"Zr 4d": 62, "As 4s": 11, "O 2p": 11, "As 4p": 4, "S 3p": 2, "the rest": 10}}, "ground_state": {"method": "r²SCAN", "program": "our DFT code", "energy_above_hull_meV_per_atom": 0, "magnetic_order": "none"}, "run_times": {"this_property": ["Our DFT code, r²SCAN single point with density of states (34 atoms, 4×4×4 k-mesh, 8×8×8 k-mesh for the density of states): 5.0 min on 16 vCPUs (AMD EPYC)."]}}